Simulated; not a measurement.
{"material": "Pm-3m LaZn(111) on P6₃/mmc Sc₂O₂S(0001)", "family": "metals on semiconductors and insulators", "design": {"substrate": "Sc2O2S", "film": "LaZn", "fit": 1}, "method": "One abrupt interface between two stoichiometric slabs in vacuum, at 0 K, with the film strained to the substrate. Indices are on the axes of each space group's standard setting. Each crystal was relaxed beforehand in r²SCAN+rVV10 in VASP. The learned potential PET-MAD ranked its faces and endings, and with D3 chose the arrangement, and but for magnetic metals and some other magnets set the film's thinning and inner displacements and each slab's far face, which DFT holds as they are. r²SCAN+rVV10 in our DFT code (PAW, 480 eV, dipole correction) relaxed up to 6 Å on each side of the interface, and the same atoms of each slab alone, for up to three pairs of endings. The values are those of the pair with the highest work of separation less the cost of its two cuts, which is the potential's less what the bare slabs gain in DFT. Band edges are those of the unstrained bulk crystals in HSE06, plus any spin–orbit shift from r²SCAN in VASP, lined up by the atoms' potentials in each slab's middle, and followed to the interface along any field there.", "check_against_measurements": {"summary": "The barriers were compared with published measurements on 249 pairs, whatever face was measured and with a pair's two barriers related by its measured gap, and were 0.45 eV off for electrons and 0.53 for holes (root mean square), with the largest misses on wide gaps. Their differences between two substrates under one metal beat predicting none, though for electrons only narrowly without the gaps of over 5 eV, but those between two metals on one substrate didn't: they were 0.44 eV off against 0.38, though 70% of those measured at 0.2 eV or more had the right sign. The works were compared with those of 62 pairs, mostly from liquid drops on ceramics or glass and then raised by 28% (the median by which the solid metals' calculated surface energies exceed their liquids' measured surface tensions), and were 0.76 J/m² too high on average, most of all on nitrides, SiC and diamond, and their differences were worse than predicting none (1.04 against 0.54 J/m²). The dipole is unchecked. Where two metals' barriers were calculated to differ by 0.65 eV or more, the measured difference was typically a third of that, so a ranking of metals is the calculation's, and may not hold in real contacts. The 25 electron barriers that were calculated at 0.6 eV or less, with 1.5 eV or more for holes, were 0.5 eV too low on average. About a fifth of the library was added after this comparison: most of its magnets, ordered alloys and semimetals, every crystal of over 24 atoms, and those with Pr, Nd or a noble gas. Eleven electron barriers with those metals, seven of them Cr's, were then 0.77 eV off, or 0.43 without Cr on BN, which was 2.2 eV too low. Three more were stopped unfinished.", "properties": {"electron barrier": {"bar": "missed, with an error in a change of substrate of 0.63 eV, against a bar of 0.40 and 1.31 for predicting no change", "least_change_taken_as_resolved": "0.65 eV"}, "hole barrier": {"bar": "missed, with an error in a change of substrate of 0.80 eV, against a bar of 0.40 and 1.71 for predicting no change", "least_change_taken_as_resolved": "0.8 eV"}}, "failed": {"a barrier's change between two metals on one substrate": "an error of 0.44 eV, against a bar of 0.40 and 0.38 for predicting no change", "work of separation": "an error in a change of 1.04 J/m², against a bar of 0.45 and 0.54 for predicting no change"}}, "known_limit": "Against measurements of liquid metals on crystals with a gap, this method's works of separation did worse than predicting no change. They are those of ideal, clean faces, and can be many times the measured ones, above all on diamond, SiC and nitrides.", "warnings": ["Nothing tests how far the two crystals would react in time, or whether this interface could be grown. Other faces, endings or oxygen contents can give very different values."], "caution": "Some of these results are doubtful; see the notes after them.", "substrate": {"formula": "Sc2O2S", "space_group": "P6_3/mmc", "lattice_lengths_A": [3.527, 3.527, 12.538], "face": "(0001)", "cells_in_the_ending": 1, "outer_planes_before_relaxing": "O, Sc at 0.5 Å, S at 2.3 Å", "on_the_relaxed_bare_face": "each element's outermost atom lies at a depth of 0.0 Å for O, 0.6 Å for Sc and 2.4 Å for S", "hse06_gap_eV": 3.24, "r2scan_rvv10_gap_without_spin_orbit_coupling_eV": 2.39, "spin_orbit_coupling_included": false, "bare_ionisation_energy_eV": 5.94, "bare_electron_affinity_eV": 2.7}, "film": {"formula": "LaZn", "space_group": "Pm-3m", "lattice_lengths_A": [3.736, 3.736, 3.736], "face": "(111)", "cells_in_the_ending": 1, "outer_planes_before_relaxing": "Zn, La at 1.1 Å, Zn at 2.2 Å", "on_the_relaxed_bare_face": "each element's outermost atom lies at a depth of 0.0 Å for Zn and 0.6 Å for La", "note": "The lattice lengths are the unstrained crystal's, and the bare levels the strained film's.", "bare_work_function_eV": 3.43}, "fit": "4 cells of LaZn(111) on 9 of Sc₂O₂S(0001), with [01-1] along [11-20], in 97.0 Å² and 183 atoms; the film is strained by +0.1% and +0.1% in the plane and +0.0% along its normal", "values": {"electron_barrier_eV": 0.47, "hole_barrier_eV": 2.77, "work_of_separation_J_per_m2": 0.98, "shortest_distance_across_A": 2.07, "interface_dipole_eV": 0.26}, "standard_errors": {"electron_barrier_eV": 0.2, "hole_barrier_eV": 0.2, "interface_dipole_eV": 0.2}, "definitions": {"electron_barrier_eV": "The substrate's conduction edge less the Fermi level.", "hole_barrier_eV": "The Fermi level less the substrate's valence edge.", "work_of_separation_J_per_m2": "The energy to part the interface into two relaxed slabs, with the film still strained.", "shortest_distance_across_A": "The shortest distance between an atom of the substrate and one of the film.", "interface_dipole_eV": "How far joining raises the film's levels against the substrate's, from where a common vacuum level puts them.", "standard_errors": "Rough allowances for tied endings, a field in a slab, charge in r²SCAN's bands or a semimetal's gap on the k-mesh. They aren't statistical, and leave out the method's own error."}, "search": ["the learned potential PET-MAD, with D3's dispersion, relaxed 32 placings of 2 pairs of endings, and has a work of separation of 1.10 J/m² for this one", "Sc₂O₂S ends, before relaxing and in one cell of its face, in O, Sc at 0.5 Å, S at 2.3 Å", "LaZn ends, before relaxing and in one cell of its face, in Zn, La at 1.1 Å, Zn at 2.2 Å"], "other_endings": ["in the same DFT with LaZn ending in La, Zn at 1.1 Å, La at 2.2 Å, which ranks 0.12 J/m² behind: electron barrier 0.38 eV, hole barrier 2.86 eV, dipole −0.57 eV and work of separation 0.85 J/m², with a bare work function of 2.51 eV for LaZn and La–O nearest across (its joined cell's furthest atom, of La, moved 0.35 Å; less sure, for charge in r²SCAN's own bands)"], "bonding": "shortest distance across 2.07 Å (Zn–O, the film's atom first); contacts within 1.17 times their covalent radii and 0.7 Å of both atoms' shortest: Zn–O 4.1 per nm² at 2.07–2.15 Å, La–O 5.2 per nm² at 2.40–2.58 Å, Zn–Sc 1.0 per nm² at 2.82 Å", "structure": {"cell_A": [[10.582, 0.0, 0.0], [-5.291, 9.164, 0.0], [0.0, 0.0, 44.8]], "symbols": "O Sc S Sc O O Sc S Sc O O Sc S Sc O O Sc S Sc O O Sc S Sc O O Sc S Sc O O Sc S Sc O O Sc S Sc O O Sc S Sc O O Sc S Sc O O Sc S Sc O O Sc S Sc O O Sc S Sc O O Sc S Sc O O Sc S Sc O O Sc S Sc O O Sc S Sc O O Sc S Sc O O Sc S Sc O O Sc S Sc O O Sc S Sc O O Sc S Sc O O Sc S Sc O O Sc S Sc O O Sc S Sc O O Sc S Sc O O Sc S Sc O La Zn La Zn La Zn La Zn La Zn La Zn La Zn La Zn La Zn La Zn La Zn La Zn La Zn La Zn La Zn La Zn La Zn La Zn La Zn La Zn La Zn La Zn La Zn La Zn", "substrate_atoms": 135, "positions_from_the_learned_potential_A": [[-0.0, 2.04, 7.2], [1.76, 1.02, 7.77], [5.29, 9.16, 9.56], [1.76, 1.02, 11.35], [-0.0, 2.04, 11.86], [1.76, 1.02, 13.49], [-0.0, 2.04, 14.02], [0.0, 0.0, 15.81], [-0.0, 2.04, 17.6], [1.76, 1.02, 18.12], [-0.0, 2.03, 19.77], [1.76, 1.02, 20.22], [10.57, 0.0, 22.06], [1.74, 1.01, 23.74], [0.07, 2.06, 24.45], [-1.77, 5.09, 7.2], [-0.0, 4.07, 7.77], [8.81, 3.05, 9.56], [-0.0, 4.07, 11.35], [-1.77, 5.09, 11.86], [-0.0, 4.07, 13.49], [-1.76, 5.09, 14.02], [-1.76, 3.05, 15.81], [-1.76, 5.09, 17.6], [-0.0, 4.07, 18.12], [-1.75, 5.1, 19.79], [0.0, 4.07, 20.23], [-1.74, 3.04, 22.05], [0.02, 4.04, 23.83], [-1.94, 4.95, 24.49], [-3.53, 8.15, 7.2], [-1.77, 7.13, 7.77], [7.05, 6.11, 9.56], [-1.77, 7.13, 11.35], [-3.53, 8.15, 11.86], [-1.76, 7.13, 13.49], [-3.53, 8.15, 14.02], [-3.53, 6.11, 15.81], [-3.53, 8.15, 17.6], [-1.76, 7.13, 18.12], [-3.52, 8.15, 19.78], [-1.76, 7.14, 20.24], [-3.5, 6.12, 22.04], [-1.77, 7.08, 23.93], [-3.58, 8.12, 24.43], [3.52, 2.04, 7.2], [5.29, 1.02, 7.77], [-1.77, 9.16, 9.56], [5.29, 1.02, 11.35], [3.52, 2.04, 11.86], [5.29, 1.02, 13.49], [3.53, 2.04, 14.02], [3.53, 0.0, 15.81], [3.53, 2.04, 17.6], [5.29, 1.02, 18.12], [3.53, 2.03, 19.78], [5.28, 1.01, 20.23], [-1.75, 9.16, 22.14], [5.26, 1.08, 23.91], [3.45, 2.17, 24.49], [1.76, 5.09, 7.2], [3.52, 4.07, 7.77], [1.76, 3.05, 9.56], [3.52, 4.07, 11.35], [1.76, 5.09, 11.86], [3.53, 4.07, 13.49], [1.76, 5.09, 14.02], [1.76, 3.05, 15.81], [1.76, 5.09, 17.6], [3.53, 4.07, 18.12], [1.75, 5.11, 19.79], [3.52, 4.08, 20.2], [1.75, 3.06, 22.03], [3.55, 4.09, 23.64], [1.88, 4.85, 24.59], [-0.0, 8.15, 7.2], [1.76, 7.13, 7.77], [-0.0, 6.11, 9.56], [1.76, 7.13, 11.35], [-0.0, 8.15, 11.86], [1.76, 7.13, 13.49], [-0.0, 8.15, 14.02], [-0.0, 6.11, 15.81], [-0.0, 8.15, 17.6], [1.76, 7.13, 18.12], [0.01, 8.14, 19.81], [1.76, 7.14, 20.25], [0.02, 6.13, 22.25], [1.77, 7.16, 24.03], [-0.09, 8.27, 24.6], [7.05, 2.04, 7.2], [8.81, 1.02, 7.77], [1.76, 9.16, 9.56], [8.82, 1.02, 11.35], [7.05, 2.04, 11.86], [8.82, 1.02, 13.49], [7.05, 2.04, 14.02], [7.05, 0.0, 15.81], [7.05, 2.04, 17.6], [8.82, 1.02, 18.12], [7.05, 2.02, 19.79], [8.82, 1.02, 20.23], [1.77, 9.15, 22.24], [8.87, 1.05, 23.85], [7.11, 2.17, 24.5], [5.29, 5.09, 7.2], [7.05, 4.07, 7.77], [5.29, 3.05, 9.56], [7.05, 4.07, 11.35], [5.29, 5.09, 11.86], [7.05, 4.07, 13.49], [5.29, 5.09, 14.02], [5.29, 3.05, 15.81], [5.29, 5.09, 17.6], [7.05, 4.07, 18.12], [5.29, 5.09, 19.79], [7.06, 4.07, 20.2], [5.28, 3.01, 22.03], [7.01, 4.06, 23.61], [5.3, 5.07, 24.37], [3.52, 8.15, 7.2], [5.29, 7.13, 7.77], [3.52, 6.11, 9.56], [5.29, 7.13, 11.35], [3.52, 8.15, 11.86], [5.29, 7.13, 13.49], [3.53, 8.15, 14.02], [3.53, 6.11, 15.81], [3.53, 8.15, 17.6], [5.29, 7.13, 18.12], [3.52, 8.15, 19.79], [5.29, 7.13, 20.21], [3.48, 6.15, 22.09], [5.32, 7.09, 23.68], [3.71, 8.09, 24.57], [5.07, 2.09, 37.6], [7.72, 3.62, 36.71], [7.71, 0.57, 35.6], [5.06, 2.1, 34.57], [7.71, 3.62, 33.47], [7.71, 0.57, 32.42], [5.07, 2.1, 31.34], [7.73, 3.62, 30.06], [7.61, 0.64, 29.29], [5.35, 2.37, 27.84], [-2.16, 4.15, 26.79], [7.25, 1.29, 26.44], [-2.86, 6.67, 37.6], [-0.22, 8.2, 36.71], [-0.22, 5.15, 35.6], [-2.87, 6.68, 34.57], [-0.23, 8.2, 33.47], [-0.23, 5.16, 32.42], [-2.87, 6.68, 31.34], [-0.24, 8.18, 30.33], [-0.24, 5.14, 29.28], [-3.26, 6.77, 28.02], [-0.17, 8.24, 27.07], [0.74, 5.48, 26.39], [-0.22, 2.09, 37.6], [2.43, 3.62, 36.71], [2.42, 0.57, 35.6], [-0.23, 2.1, 34.57], [2.42, 3.62, 33.47], [2.42, 0.57, 32.42], [-0.23, 2.1, 31.34], [2.39, 3.63, 30.01], [2.43, 0.53, 29.24], [-0.3, 1.98, 28.23], [2.4, 2.95, 26.66], [-3.21, 8.77, 26.42], [2.43, 6.67, 37.6], [5.07, 8.2, 36.71], [5.07, 5.15, 35.6], [2.42, 6.68, 34.57], [5.06, 8.2, 33.47], [5.07, 5.16, 32.42], [2.42, 6.68, 31.34], [5.07, 8.21, 30.09], [5.08, 5.07, 29.34], [2.44, 6.17, 28.12], [4.3, 8.22, 26.94], [5.21, 4.95, 26.47]], "relaxed_positions_A": [[-0.0, 2.04, 7.2], [1.76, 1.02, 7.77], [5.29, 9.16, 9.56], [1.76, 1.02, 11.35], [-0.0, 2.04, 11.86], [1.76, 1.02, 13.49], [0.0, 2.04, 14.02], [0.0, 0.0, 15.81], [0.0, 2.04, 17.6], [1.76, 1.02, 18.12], [-0.0, 2.04, 19.74], [1.77, 1.01, 20.26], [10.58, -0.0, 22.04], [1.75, 0.99, 23.77], [0.07, 2.04, 24.42], [-1.77, 5.09, 7.2], [-0.0, 4.07, 7.77], [8.81, 3.05, 9.56], [-0.0, 4.07, 11.35], [-1.77, 5.09, 11.86], [0.0, 4.07, 13.49], [-1.76, 5.09, 14.02], [-1.76, 3.05, 15.81], [-1.76, 5.09, 17.6], [0.0, 4.07, 18.12], [-1.74, 5.1, 19.76], [0.0, 4.07, 20.27], [-1.74, 3.04, 22.03], [0.01, 4.06, 23.88], [-1.97, 4.9, 24.5], [-3.53, 8.15, 7.2], [-1.77, 7.13, 7.77], [7.05, 6.11, 9.56], [-1.77, 7.13, 11.35], [-3.53, 8.15, 11.86], [-1.76, 7.13, 13.49], [-3.53, 8.15, 14.02], [-3.53, 6.11, 15.81], [-3.53, 8.15, 17.6], [-1.76, 7.13, 18.12], [-3.53, 8.14, 19.74], [-1.76, 7.14, 20.29], [-3.49, 6.12, 22.0], [-1.7, 7.0, 24.03], [-3.55, 8.11, 24.38], [3.52, 2.04, 7.2], [5.29, 1.02, 7.77], [-1.77, 9.16, 9.56], [5.29, 1.02, 11.35], [3.52, 2.04, 11.86], [5.29, 1.02, 13.49], [3.53, 2.04, 14.02], [3.53, 0.0, 15.81], [3.53, 2.04, 17.6], [5.29, 1.02, 18.12], [3.53, 2.04, 19.73], [5.28, 1.01, 20.28], [-1.75, 9.17, 22.06], [5.27, 1.13, 23.98], [3.46, 2.12, 24.45], [1.76, 5.09, 7.2], [3.52, 4.07, 7.77], [1.76, 3.05, 9.56], [3.52, 4.07, 11.35], [1.76, 5.09, 11.86], [3.53, 4.07, 13.49], [1.76, 5.09, 14.02], [1.76, 3.05, 15.81], [1.76, 5.09, 17.6], [3.53, 4.07, 18.12], [1.75, 5.11, 19.76], [3.51, 4.07, 20.24], [1.75, 3.05, 22.01], [3.55, 4.06, 23.67], [1.89, 4.55, 24.69], [-0.0, 8.15, 7.2], [1.76, 7.13, 7.77], [-0.0, 6.11, 9.56], [1.76, 7.13, 11.35], [-0.0, 8.15, 11.86], [1.76, 7.13, 13.49], [0.0, 8.15, 14.02], [0.0, 6.11, 15.81], [0.0, 8.15, 17.6], [1.76, 7.13, 18.12], [0.02, 8.14, 19.78], [1.76, 7.13, 20.3], [0.04, 6.13, 22.23], [1.71, 7.32, 24.09], [-0.21, 8.36, 24.55], [7.05, 2.04, 7.2], [8.81, 1.02, 7.77], [1.76, 9.16, 9.56], [8.82, 1.02, 11.35], [7.05, 2.04, 11.86], [8.82, 1.02, 13.49], [7.05, 2.04, 14.02], [7.05, 0.0, 15.81], [7.05, 2.04, 17.6], [8.82, 1.02, 18.12], [7.06, 2.02, 19.75], [8.82, 1.02, 20.28], [1.76, 9.2, 22.21], [8.87, 1.05, 23.93], [7.13, 2.26, 24.52], [5.29, 5.09, 7.2], [7.05, 4.07, 7.77], [5.29, 3.05, 9.56], [7.05, 4.07, 11.35], [5.29, 5.09, 11.86], [7.05, 4.07, 13.49], [5.29, 5.09, 14.02], [5.29, 3.05, 15.81], [5.29, 5.09, 17.6], [7.05, 4.07, 18.12], [5.28, 5.09, 19.75], [7.07, 4.07, 20.24], [5.28, 3.02, 21.99], [7.0, 4.07, 23.6], [5.29, 5.06, 24.31], [3.52, 8.15, 7.2], [5.29, 7.13, 7.77], [3.52, 6.11, 9.56], [5.29, 7.13, 11.35], [3.52, 8.15, 11.86], [5.29, 7.13, 13.49], [3.53, 8.15, 14.02], [3.53, 6.11, 15.81], [3.53, 8.15, 17.6], [5.29, 7.13, 18.12], [3.51, 8.15, 19.76], [5.29, 7.13, 20.25], [3.47, 6.14, 22.09], [5.35, 7.08, 23.71], [3.8, 8.13, 24.55], [5.03, 2.03, 37.56], [7.68, 3.56, 36.67], [7.67, 0.52, 35.55], [5.02, 2.04, 34.53], [7.67, 3.57, 33.42], [7.67, 0.52, 32.38], [5.03, 2.05, 31.3], [7.7, 3.55, 30.06], [7.54, 0.57, 29.23], [5.37, 2.36, 27.7], [-2.36, 3.96, 26.73], [7.22, 1.11, 26.31], [-2.9, 6.62, 37.56], [-0.26, 8.14, 36.67], [-0.26, 5.1, 35.55], [-2.91, 6.62, 34.53], [-0.27, 8.15, 33.42], [-0.27, 5.1, 32.38], [-2.91, 6.63, 31.3], [-0.31, 8.14, 30.34], [-0.26, 5.1, 29.18], [-3.25, 6.7, 27.93], [-0.17, 8.19, 27.02], [0.71, 5.58, 26.16], [-0.26, 2.03, 37.56], [2.39, 3.56, 36.67], [2.38, 0.52, 35.55], [-0.27, 2.04, 34.53], [2.38, 3.57, 33.42], [2.38, 0.52, 32.38], [-0.27, 2.05, 31.3], [2.3, 3.6, 30.09], [2.39, 0.5, 29.15], [-0.35, 1.97, 28.21], [2.34, 2.98, 26.61], [-3.18, 8.67, 26.34], [2.39, 6.62, 37.56], [5.03, 8.14, 36.67], [5.03, 5.1, 35.55], [2.38, 6.62, 34.53], [5.02, 8.15, 33.42], [5.03, 5.1, 32.38], [2.38, 6.63, 31.3], [5.05, 8.22, 30.11], [5.03, 5.05, 29.25], [2.42, 6.11, 27.97], [4.33, 8.22, 26.9], [5.13, 4.99, 26.41]], "largest_force_eV_per_A": 0.07}, "notes_on_the_results": {"warnings": ["The Fermi level has reached r²SCAN's own conduction band, whose carriers hold it back, so the barriers are less sure. The edges are read just behind the relaxed atoms."]}, "run_times": ["structure search with the learned potential PET-MAD and D3 (183 atoms): 338 s on 16 vCPUs (AMD EPYC).", "r²SCAN+rVV10 potentials and edges of a bulk crystal in our DFT code (10 atoms): 7 s on 16 vCPUs (Intel Xeon).", "HSE06 band edges of a bulk crystal in our DFT code (10 atoms): 10 s on 16 vCPUs (AMD EPYC).", "r²SCAN+rVV10 relaxation of a slab in our DFT code, 5 runs (48 to 183 atoms): 35 to 900 s each on 16 vCPUs (AMD EPYC).", "r²SCAN+rVV10 single point of a slab in our DFT code, 2 runs (183 atoms): 265 to 435 s each on 60 vCPUs (Intel Xeon).", "r²SCAN+rVV10 single point of a slab in our DFT code, 3 runs (48 to 135 atoms): 48 to 203 s each on 16 vCPUs (AMD EPYC)."]}